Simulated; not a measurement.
{"material": "amorphous Si₇₁Mg₂₀Al₉ oxide", "family": "silicate, aluminate and oxynitride glasses", "design": {"Al": 9, "Mg": 20, "Sr": 0, "La": 0, "Y": 0, "Sc": 0, "Ta": 0, "Ti": 0, "nitrogen": 0}, "nominal_atomic_percent": {"Si": 25.77, "Mg": 7.26, "Al": 3.27, "O": 63.7}, "method": "One small cell of this glass, which a learned potential quenched from the melt. r²SCAN in the DFT code relaxed the atoms without spin, in a cell whose volume the potential had set, and HSE06 was run on the result. A gap lies between a cell's highest filled and lowest empty levels at Γ, so tail and defect states count. The formation energy is from the elements' crystals and O₂ and N₂ molecules, with no correction. The quench is many orders of magnitude faster than any real melt's, and the glass has no hydrogen or pores, so a deposited film may be denser or lighter. This composition may crystallise or unmix when it is really melted.", "check_against_measurements": "None of these values has been checked against measurements.", "atoms_in_the_cell": {"Al": 4, "Mg": 6, "O": 52, "Si": 20}, "shows_crystalline_order": false, "formation_energy_ev_per_atom": -2.939, "r2scan_gap_ev": 4.422, "hse06_gap_ev": 5.532, "relaxation": {"converged": true, "steps": 6, "energy_change_ev": -0.087, "largest_force_left_ev_per_angstrom": 0.036}, "structure_from_the_learned_potential": {"cubic_cell_side_angstrom": 10.463, "positions_angstrom": {"Al": [[6.113, 7.451, 5.86], [1.063, 0.323, 2.732], [8.336, 10.453, 2.929], [5.93, 5.295, 0.416]], "Mg": [[3.468, 6.968, 6.526], [8.343, 5.029, 4.02], [5.123, 5.215, 3.783], [1.543, 9.185, 8.386], [10.066, 8.26, 3.811], [9.578, 2.671, 3.816]], "O": [[9.822, 8.165, 5.832], [7.154, 2.211, 6.351], [8.755, 6.784, 3.268], [3.575, 5.709, 8.39], [3.694, 0.451, 5.711], [8.201, 9.235, 10.292], [4.978, 4.453, 1.775], [0.803, 2.076, 3.075], [7.913, 9.042, 3.883], [9.461, 3.886, 5.307], [7.157, 0.194, 1.704], [2.315, 4.399, 1.181], [2.104, 0.448, 1.387], [10.174, 5.742, 7.01], [0.932, 6.794, 4.792], [8.633, 0.055, 6.33], [3.221, 0.285, 9.473], [10.029, 3.244, 7.951], [7.792, 4.579, 7.077], [7.383, 8.191, 6.695], [1.794, 6.544, 2.48], [1.409, 10.456, 6.956], [5.529, 9.574, 10.359], [1.686, 7.519, 7.194], [8.22, 1.302, 4.103], [5.176, 3.801, 6.924], [7.628, 5.262, 0.781], [3.476, 6.001, 4.627], [8.973, 3.941, 2.547], [9.497, 8.937, 8.178], [9.362, 3.292, 0.007], [6.584, 4.282, 4.698], [6.281, 6.937, 4.141], [1.931, 2.147, 5.346], [10.357, 5.517, 0.867], [5.814, 4.629, 9.286], [3.643, 2.353, 0.498], [4.651, 8.461, 5.879], [1.61, 10.162, 4.275], [2.086, 6.656, 10.328], [5.435, 6.275, 6.937], [9.991, 9.965, 2.635], [0.558, 9.537, 10.047], [1.225, 2.083, 9.79], [6.758, 8.038, 1.713], [5.173, 10.161, 7.817], [4.798, 6.647, 0.171], [6.182, 0.057, 5.357], [3.388, 2.951, 3.13], [9.321, 0.975, 9.262], [3.608, 8.311, 8.955], [1.458, 4.398, 4.051]], "Si": [[9.037, 4.52, 1.039], [1.459, 5.774, 1.073], [7.403, 7.68, 3.167], [8.748, 8.982, 6.773], [9.539, 9.832, 9.569], [1.956, 2.876, 3.927], [4.906, 10.036, 6.21], [2.452, 1.276, 0.071], [9.405, 4.295, 6.869], [10.124, 2.391, 9.362], [6.894, 9.392, 0.761], [2.073, 0.503, 5.63], [5.063, 5.056, 7.963], [7.528, 0.898, 5.541], [3.549, 6.804, 9.662], [3.623, 3.53, 1.595], [2.012, 5.908, 3.96], [6.662, 3.727, 6.223], [4.45, 9.733, 9.194], [0.433, 7.015, 6.353]]}}, "structure_relaxed_by_dft": {"cubic_cell_side_angstrom": 10.463, "positions_angstrom": {"Al": [[6.11, 7.47, 5.852], [1.07, 0.321, 2.727], [8.327, 10.452, 2.907], [5.945, 5.295, 0.411]], "Mg": [[3.463, 6.966, 6.534], [8.359, 5.013, 4.04], [5.111, 5.199, 3.79], [1.519, 9.167, 8.397], [10.028, 8.282, 3.811], [9.587, 2.664, 3.826]], "O": [[9.826, 8.178, 5.844], [7.148, 2.196, 6.332], [8.731, 6.767, 3.283], [3.604, 5.735, 8.38], [3.706, 0.467, 5.658], [8.236, 9.222, 10.322], [4.992, 4.457, 1.777], [0.804, 2.074, 3.062], [7.933, 9.037, 3.865], [9.446, 3.861, 5.326], [7.14, 0.196, 1.693], [2.343, 4.434, 1.168], [2.146, 0.467, 1.41], [10.153, 5.73, 6.998], [0.894, 6.781, 4.778], [8.641, 0.057, 6.307], [3.237, 0.299, 9.485], [10.03, 3.22, 7.959], [7.785, 4.547, 7.11], [7.391, 8.183, 6.698], [1.797, 6.562, 2.475], [1.467, 10.455, 6.987], [5.554, 9.546, 10.331], [1.67, 7.511, 7.169], [8.213, 1.296, 4.084], [5.181, 3.79, 6.937], [7.636, 5.264, 0.799], [3.441, 5.985, 4.627], [8.976, 3.935, 2.56], [9.506, 8.965, 8.177], [9.383, 3.299, 0.023], [6.591, 4.304, 4.722], [6.265, 6.947, 4.131], [1.922, 2.156, 5.347], [10.355, 5.532, 0.899], [5.839, 4.652, 9.274], [3.655, 2.378, 0.493], [4.639, 8.463, 5.881], [1.576, 10.181, 4.296], [2.07, 6.679, 10.315], [5.441, 6.256, 6.888], [9.987, 9.976, 2.615], [0.56, 9.51, 10.058], [1.226, 2.071, 9.821], [6.787, 8.033, 1.707], [5.141, 10.162, 7.797], [4.772, 6.619, 0.191], [6.186, 0.023, 5.343], [3.38, 2.987, 3.129], [9.33, 0.969, 9.298], [3.601, 8.318, 8.955], [1.416, 4.397, 4.013]], "Si": [[9.046, 4.516, 1.056], [1.464, 5.79, 1.065], [7.396, 7.679, 3.171], [8.746, 8.992, 6.782], [9.556, 9.828, 9.585], [1.947, 2.874, 3.914], [4.889, 10.043, 6.19], [2.47, 1.285, 0.086], [9.395, 4.269, 6.889], [10.131, 2.382, 9.38], [6.907, 9.388, 0.751], [2.077, 0.513, 5.641], [5.084, 5.061, 7.953], [7.524, 0.89, 5.512], [3.546, 6.81, 9.668], [3.632, 3.545, 1.593], [1.981, 5.904, 3.95], [6.66, 3.719, 6.233], [4.45, 9.741, 9.191], [0.413, 7.005, 6.341]]}}, "run_times": ["a learned potential's quench at 7 K/ps in LAMMPS, 4 melts to a run, 4 runs (397 to 402 atoms): 4,212 to 4,340 s each on 4 vCPUs (AMD EPYC).", "a learned potential's quench of 6 small cells in LAMMPS (80 atoms): 254 s on 4 vCPUs (AMD EPYC).", "r²SCAN relaxation, 6 runs (80 to 82 atoms): 24 to 145 s each on 16 vCPUs (Intel Xeon).", "r²SCAN single point, 6 runs (80 to 82 atoms): 8 to 21 s each on 16 vCPUs (Intel Xeon).", "HSE06 single point, 6 runs (80 to 82 atoms): 18 to 48 s each on 16 vCPUs (Intel Xeon)."]}